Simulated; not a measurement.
{"material": "P6₃/mmc RhTe(10-11) on P-6m2 InSe(0001)", "family": "metals on semiconductors and insulators", "design": {"substrate": "InSe P-6m2", "film": "RhTe", "fit": 1}, "method": "One abrupt interface between two stoichiometric slabs in vacuum, at 0 K, with the film strained to the substrate. Indices are on the axes of each space group's standard setting. Each crystal was relaxed beforehand in r²SCAN+rVV10 in VASP. The learned potential PET-MAD ranked its faces and endings, and with D3 chose the arrangement, and but for magnetic metals and some other magnets set the film's thinning and inner displacements and each slab's far face, which DFT holds as they are. r²SCAN+rVV10 in our DFT code (PAW, 480 eV, dipole correction) relaxed up to 6 Å on each side of the interface, and the same atoms of each slab alone, for up to three pairs of endings. The values are those of the pair with the highest work of separation less the cost of its two cuts, which is the potential's less what the bare slabs gain in DFT. Band edges are those of the unstrained bulk crystals in HSE06, plus any spin–orbit shift from r²SCAN in VASP, lined up by the atoms' potentials in each slab's middle, and followed to the interface along any field there.", "check_against_measurements": {"summary": "The barriers were compared with published measurements on 249 pairs, whatever face was measured and with a pair's two barriers related by its measured gap, and were 0.45 eV off for electrons and 0.53 for holes (root mean square), with the largest misses on wide gaps. Their differences between two substrates under one metal beat predicting none, though for electrons only narrowly without the gaps of over 5 eV, but those between two metals on one substrate didn't: they were 0.44 eV off against 0.38, though 70% of those measured at 0.2 eV or more had the right sign. The works were compared with those of 62 pairs, mostly from liquid drops on ceramics or glass and then raised by 28% (the median by which the solid metals' calculated surface energies exceed their liquids' measured surface tensions), and were 0.76 J/m² too high on average, most of all on nitrides, SiC and diamond, and their differences were worse than predicting none (1.04 against 0.54 J/m²). The dipole is unchecked. Where two metals' barriers were calculated to differ by 0.65 eV or more, the measured difference was typically a third of that, so a ranking of metals is the calculation's, and may not hold in real contacts. The 25 electron barriers that were calculated at 0.6 eV or less, with 1.5 eV or more for holes, were 0.5 eV too low on average. About a fifth of the library was added after this comparison: most of its magnets, ordered alloys and semimetals, every crystal of over 24 atoms, and those with Pr, Nd or a noble gas. Eleven electron barriers with those metals, seven of them Cr's, were then 0.77 eV off, or 0.43 without Cr on BN, which was 2.2 eV too low. Three more were stopped unfinished.", "properties": {"electron barrier": {"bar": "missed, with an error in a change of substrate of 0.63 eV, against a bar of 0.40 and 1.31 for predicting no change", "least_change_taken_as_resolved": "0.65 eV"}, "hole barrier": {"bar": "missed, with an error in a change of substrate of 0.80 eV, against a bar of 0.40 and 1.71 for predicting no change", "least_change_taken_as_resolved": "0.8 eV"}}, "failed": {"a barrier's change between two metals on one substrate": "an error of 0.44 eV, against a bar of 0.40 and 0.38 for predicting no change", "work of separation": "an error in a change of 1.04 J/m², against a bar of 0.45 and 0.54 for predicting no change"}}, "known_limit": "Against measurements of liquid metals on crystals with a gap, this method's works of separation did worse than predicting no change. They are those of ideal, clean faces, and can be many times the measured ones, above all on diamond, SiC and nitrides.", "warnings": ["Nothing tests how far the two crystals would react in time, or whether this interface could be grown. Other faces, endings or oxygen contents can give very different values."], "caution": "Some of these results are doubtful; see the notes after them.", "substrate": {"formula": "InSe", "space_group": "P-6m2", "lattice_lengths_A": [4.026, 4.026, 16.891], "face": "(0001)", "cells_in_the_ending": 1, "outer_planes_before_relaxing": "Se, In at 1.3 Å", "on_the_relaxed_bare_face": "each element's outermost atom lies at a depth of 0.0 Å for Se and 1.3 Å for In", "hse06_gap_eV": 1.1, "r2scan_rvv10_gap_without_spin_orbit_coupling_eV": 0.79, "spin_orbit_coupling_included": true, "bare_ionisation_energy_eV": 5.66, "bare_electron_affinity_eV": 4.56}, "film": {"formula": "RhTe", "space_group": "P6_3/mmc", "lattice_lengths_A": [4.006, 4.006, 5.693], "face": "(10-11)", "cells_in_the_ending": 1, "outer_planes_before_relaxing": "RhTe, Te at 0.5 Å, Rh at 1.7 Å, RhTe at 3.1 Å", "on_the_relaxed_bare_face": "each element's outermost atom lies at a depth of 0.0 Å for Te and 0.5 Å for Rh", "note": "The lattice lengths are the unstrained crystal's, and the bare levels the strained film's.", "bare_work_function_eV": 4.79}, "fit": "2 cells of RhTe(10-11) on 4 of InSe(0001), with [1-210] along [11-20], in 56.1 Å² and 96 atoms; the film is strained by +4.6% and +0.5% in the plane and −2.8% along its normal", "values": {"electron_barrier_eV": 0.09, "hole_barrier_eV": 1.01, "work_of_separation_J_per_m2": 0.31, "shortest_distance_across_A": 3.09, "interface_dipole_eV": 0.14}, "standard_errors": {"electron_barrier_eV": 0.2, "hole_barrier_eV": 0.2, "interface_dipole_eV": 0.2}, "definitions": {"electron_barrier_eV": "The substrate's conduction edge less the Fermi level.", "hole_barrier_eV": "The Fermi level less the substrate's valence edge.", "work_of_separation_J_per_m2": "The energy to part the interface into two relaxed slabs, with the film still strained.", "shortest_distance_across_A": "The shortest distance between an atom of the substrate and one of the film.", "interface_dipole_eV": "How far joining raises the film's levels against the substrate's, from where a common vacuum level puts them.", "standard_errors": "Rough allowances for tied endings, a field in a slab, charge in r²SCAN's bands or a semimetal's gap on the k-mesh. They aren't statistical, and leave out the method's own error."}, "search": ["the learned potential PET-MAD, with D3's dispersion, relaxed 32 placings of 2 pairs of endings, and has a work of separation of 0.35 J/m² for this one", "InSe ends, before relaxing and in one cell of its face, in Se, In at 1.3 Å", "RhTe ends, before relaxing and in one cell of its face, in RhTe, Te at 0.5 Å, Rh at 1.7 Å, RhTe at 3.1 Å"], "other_endings": ["in the same DFT with RhTe ending in Rh, RhTe at 1.4 Å, Te at 1.7 Å, Rh at 3.0 Å, which ranks 0.25 J/m² behind: electron barrier 0.04 eV, hole barrier 1.06 eV, dipole +0.07 eV and work of separation 0.05 J/m², with a bare work function of 4.67 eV for RhTe and Rh–Se nearest across (its joined cell's furthest atom, of Rh, moved 0.65 Å; less sure, for charge in r²SCAN's own bands and a rearranged bare slab)"], "bonding": "shortest distance across 3.09 Å (Rh–Se, the film's atom first); contacts within 1.17 times their covalent radii and 0.7 Å of both atoms' shortest: none", "structure": {"cell_A": [[4.026, 0.0, 0.0], [0.0, 13.946, 0.0], [0.0, 0.0, 56.0]], "symbols": "Se In In Se Se In In Se Se In In Se Se In In Se Se In In Se Se In In Se Se In In Se Se In In Se Se In In Se Se In In Se Se In In Se Se In In Se Se In In Se Se In In Se Se In In Se Se In In Se Rh Te Rh Te Rh Te Rh Te Rh Te Rh Te Rh Te Rh Te Rh Te Rh Te Rh Te Rh Te Rh Te Rh Te Rh Te Rh Te", "substrate_atoms": 64, "positions_from_the_learned_potential_A": [[0.0, 0.01, 6.52], [0.0, 2.33, 7.8], [0.0, 2.32, 10.59], [0.0, 0.0, 11.85], [2.01, 1.16, 14.97], [0.0, 0.0, 16.24], [0.0, 0.0, 19.03], [2.01, 1.16, 20.3], [0.0, 0.0, 23.42], [0.0, 2.32, 24.69], [0.0, 2.32, 27.48], [0.0, 0.0, 28.74], [2.01, 1.16, 31.87], [0.0, 13.95, 33.11], [4.02, 13.91, 35.88], [2.01, 1.17, 37.11], [2.02, 3.49, 6.52], [2.02, 5.82, 7.8], [2.01, 5.81, 10.59], [2.01, 3.49, 11.85], [0.0, 4.65, 14.97], [2.01, 3.49, 16.24], [2.01, 3.49, 19.03], [0.0, 4.65, 20.3], [2.01, 3.49, 23.42], [2.01, 5.81, 24.69], [2.01, 5.81, 27.48], [2.01, 3.49, 28.74], [0.0, 4.65, 31.87], [2.01, 3.49, 33.09], [2.02, 3.48, 35.84], [0.0, 4.57, 37.16], [0.0, 6.98, 6.52], [0.0, 9.3, 7.8], [0.0, 9.3, 10.59], [0.0, 6.97, 11.85], [2.01, 8.14, 14.97], [0.0, 6.97, 16.24], [0.0, 6.97, 19.03], [2.01, 8.14, 20.3], [0.0, 6.97, 23.42], [0.0, 9.3, 24.69], [0.0, 9.3, 27.48], [0.0, 6.97, 28.74], [2.01, 8.14, 31.87], [4.03, 6.98, 33.16], [0.0, 6.97, 36.02], [2.01, 8.15, 37.36], [2.02, 10.47, 6.52], [2.02, 12.79, 7.8], [2.01, 12.78, 10.59], [2.01, 10.46, 11.85], [0.0, 11.62, 14.97], [2.01, 10.46, 16.24], [2.01, 10.46, 19.03], [0.0, 11.62, 20.3], [2.01, 10.46, 23.42], [2.01, 12.78, 24.69], [2.01, 12.78, 27.48], [2.01, 10.46, 28.74], [0.0, 11.62, 31.87], [2.01, 10.45, 33.15], [2.01, 10.46, 35.98], [4.02, 11.64, 37.23], [4.02, 11.44, 48.08], [2.02, 1.97, 49.18], [0.02, 0.17, 48.78], [2.01, 12.4, 49.48], [4.01, 2.53, 47.32], [4.02, 13.82, 46.26], [2.01, 11.96, 46.02], [2.0, 3.04, 45.74], [2.01, 0.46, 44.61], [2.0, 11.88, 43.36], [2.01, 2.92, 43.07], [4.02, 1.07, 42.96], [4.01, 12.57, 41.74], [2.0, 3.01, 40.41], [4.01, 1.26, 40.46], [2.0, 13.37, 40.06], [2.0, 4.47, 48.08], [0.0, 8.94, 49.18], [2.03, 7.15, 48.78], [4.02, 5.43, 49.48], [2.0, 9.51, 47.32], [2.01, 6.85, 46.26], [4.02, 4.98, 46.02], [4.02, 10.01, 45.74], [4.02, 7.41, 44.55], [4.01, 4.91, 43.35], [4.02, 9.93, 43.08], [2.01, 8.1, 42.84], [2.0, 5.59, 41.73], [4.02, 9.98, 40.45], [2.01, 8.22, 40.27], [4.01, 6.36, 40.07]], "relaxed_positions_A": [[0.0, 0.01, 6.52], [0.0, 2.33, 7.8], [0.0, 2.32, 10.59], [0.0, 0.0, 11.85], [2.01, 1.16, 14.97], [0.0, 0.0, 16.24], [0.0, 0.0, 19.03], [2.01, 1.16, 20.3], [0.0, 0.0, 23.42], [0.0, 2.32, 24.69], [0.0, 2.32, 27.48], [0.0, 0.0, 28.74], [2.01, 1.16, 31.87], [0.0, 13.95, 33.11], [4.03, 13.95, 35.87], [2.01, 1.2, 37.09], [2.02, 3.49, 6.52], [2.02, 5.82, 7.8], [2.01, 5.81, 10.59], [2.01, 3.49, 11.85], [0.0, 4.65, 14.97], [2.01, 3.49, 16.24], [2.01, 3.49, 19.03], [0.0, 4.65, 20.3], [2.01, 3.49, 23.42], [2.01, 5.81, 24.69], [2.01, 5.81, 27.48], [2.01, 3.49, 28.74], [0.0, 4.65, 31.87], [2.01, 3.49, 33.08], [2.01, 3.5, 35.82], [-0.0, 4.61, 37.12], [0.0, 6.98, 6.52], [0.0, 9.3, 7.8], [0.0, 9.3, 10.59], [0.0, 6.97, 11.85], [2.01, 8.14, 14.97], [0.0, 6.97, 16.24], [0.0, 6.97, 19.03], [2.01, 8.14, 20.3], [0.0, 6.97, 23.42], [0.0, 9.3, 24.69], [0.0, 9.3, 27.48], [0.0, 6.97, 28.74], [2.01, 8.14, 31.87], [4.03, 6.98, 33.16], [-0.0, 7.01, 35.99], [2.01, 8.17, 37.33], [2.02, 10.47, 6.52], [2.02, 12.79, 7.8], [2.01, 12.78, 10.59], [2.01, 10.46, 11.85], [0.0, 11.62, 14.97], [2.01, 10.46, 16.24], [2.01, 10.46, 19.03], [0.0, 11.62, 20.3], [2.01, 10.46, 23.42], [2.01, 12.78, 24.69], [2.01, 12.78, 27.48], [2.01, 10.46, 28.74], [0.0, 11.62, 31.87], [2.01, 10.46, 33.14], [2.01, 10.46, 35.94], [4.02, 11.66, 37.17], [4.01, 11.4, 48.14], [2.01, 1.92, 49.24], [0.01, 0.12, 48.84], [2.0, 12.35, 49.53], [4.01, 2.48, 47.38], [4.02, 13.78, 46.32], [2.0, 11.91, 46.08], [2.0, 2.99, 45.79], [2.0, 0.44, 44.7], [2.0, 11.81, 43.43], [2.01, 2.87, 43.14], [4.02, 1.06, 43.06], [4.02, 12.52, 41.81], [2.0, 2.99, 40.44], [4.02, 1.23, 40.57], [2.0, 13.36, 40.15], [2.0, 4.42, 48.14], [-0.0, 8.89, 49.24], [2.03, 7.1, 48.84], [4.02, 5.38, 49.53], [2.0, 9.46, 47.38], [2.0, 6.8, 46.32], [4.02, 4.94, 46.08], [4.01, 9.96, 45.79], [4.02, 7.38, 44.63], [4.02, 4.84, 43.43], [4.02, 9.89, 43.15], [2.0, 8.07, 42.96], [2.0, 5.54, 41.85], [4.02, 9.99, 40.48], [2.0, 8.24, 40.43], [4.02, 6.38, 40.17]], "largest_force_eV_per_A": 0.077}, "notes_on_the_results": {"warnings": ["The Fermi level has reached r²SCAN's own conduction band, whose carriers hold it back, so the barriers are less sure. The edges are read just behind the relaxed atoms."]}, "run_times": ["structure search with the learned potential PET-MAD and D3 (96 atoms): 195 s on 16 vCPUs (AMD EPYC).", "r²SCAN+rVV10 potentials and edges of a bulk crystal in our DFT code (8 atoms): 7 s on 16 vCPUs (AMD EPYC).", "HSE06 band edges of a bulk crystal in our DFT code (8 atoms): 10 s on 16 vCPUs (AMD EPYC).", "r²SCAN+rVV10 relaxation of a slab in our DFT code, 5 runs (32 to 96 atoms): 68 to 951 s each on 16 vCPUs (Intel Xeon).", "r²SCAN+rVV10 single point of a slab in our DFT code, 5 runs (32 to 96 atoms): 40 to 296 s each on 16 vCPUs (Intel Xeon)."]}